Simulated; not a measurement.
{"series": "The head-to-tail 90° wall on (101), in PbTiO₃, on its own relaxed lattice, with a defect at (0, 0.5, 0.5) of the non-polar parent's cell, in a supercell of 260 sites", "what_changes": "the defect", "about": "These values are gathered from the members' own records, and the series may have further members that aren't given here. A pair of members is compared in the methods that have both. The methods disagree on it if two put it in opposite orders, each by more than any stated margin, and it's otherwise too close to tell if one is within that margin. Signs are counted likewise. A percentage is null where the mean size is within the margin. Agreement between methods doesn't show that they're right.", "quantities": [{"quantity": "the defect's binding energy to the wall, in eV", "methods_and_checks": ["Plane-wave PAW DFT at 0 K in the DFT code. The structures are r²SCAN+rVV10's, and the other methods are single points on those. No measured binding energy was found. In cells of 1.5 to 2.25 times the area, those of 54 cases in wurtzites changed on average by 7% of their mean size (one more took another form), three in PbTiO₃ by 27% and nine in HfO₂ by 23%."], "members": [{"member": "F in place of O, with a charge of +1", "note": "The potential steps by 0.14 V at the wall, and the periodic cell distorts that, which can move this charged defect's energies by about 0.07 eV.", "r²SCAN+rVV10": 0.032, "r²SCAN": 0.035, "PBEsol": 0.029, "LDA": 0.038, "HSE06": 0.045}, {"member": "N in place of O, with a charge of −1", "note": "The potential steps by 0.14 V at the wall, and the periodic cell distorts that, which can move this charged defect's energies by about 0.07 eV.", "r²SCAN+rVV10": 0.12, "r²SCAN": 0.12, "PBEsol": 0.102, "LDA": 0.093, "HSE06": 0.12}, {"member": "a proton bound to O, with a charge of +1", "note": "The potential steps by 0.14 V at the wall, and the periodic cell distorts that, which can move this charged defect's energies by about 0.07 eV.", "r²SCAN+rVV10": 0.089, "r²SCAN": 0.085, "PBEsol": 0.076, "LDA": 0.063, "HSE06": 0.061}, {"member": "a vacancy of O, with a charge of +2", "note": "The potential steps by 0.14 V at the wall, and the periodic cell distorts that, which can move this charged defect's energies by about 0.14 eV.", "r²SCAN+rVV10": 0.064, "r²SCAN": 0.067, "PBEsol": 0.051, "LDA": 0.055, "HSE06": 0.071}], "agreement": {"margin": 0.02, "all methods": {"on_each_member's_sign": {"agree": 4, "disagree": 0}, "on_each_pair's_order": {"agree": 3, "disagree": 0, "too_close_to_tell": 3}}, "r²SCAN against r²SCAN+rVV10": {"on_each_member's_sign": {"agree": 4, "disagree": 0}, "on_each_pair's_order": {"agree": 5, "disagree": 0, "too_close_to_tell": 1}, "mean_difference": 0.0005, "mean_absolute_difference_as_percent_of_the_mean_size": 3.3, "mean_absolute_difference_in_changes_between_members_as_percent_of_their_mean_size": 8.3}, "PBEsol against r²SCAN+rVV10": {"on_each_member's_sign": {"agree": 4, "disagree": 0}, "on_each_pair's_order": {"agree": 6, "disagree": 0}, "mean_difference": -0.0118, "mean_absolute_difference_as_percent_of_the_mean_size": 15.4, "mean_absolute_difference_in_changes_between_members_as_percent_of_their_mean_size": 15.6}, "LDA against r²SCAN+rVV10": {"on_each_member's_sign": {"agree": 4, "disagree": 0}, "on_each_pair's_order": {"agree": 4, "disagree": 0, "too_close_to_tell": 2}, "mean_difference": -0.014, "mean_absolute_difference_as_percent_of_the_mean_size": 22.3, "mean_absolute_difference_in_changes_between_members_as_percent_of_their_mean_size": 40.1}, "HSE06 against r²SCAN+rVV10": {"on_each_member's_sign": {"agree": 4, "disagree": 0}, "on_each_pair's_order": {"agree": 4, "disagree": 0, "too_close_to_tell": 2}, "mean_difference": -0.002, "mean_absolute_difference_as_percent_of_the_mean_size": 15.7, "mean_absolute_difference_in_changes_between_members_as_percent_of_their_mean_size": 45.0}}}, {"quantity": "the highest climb to pass the defect, in the harder direction, less the clean wall's barrier, in eV", "methods_and_checks": ["Plane-wave PAW DFT at 0 K in the DFT code. The structures are r²SCAN+rVV10's, and the other methods are single points on those. These barriers are for a periodic cell, and none has been checked against a measurement. In AlN eight defects' effects on one changed by 100% of their mean size, on average, in a cell of twice the area."], "members": [{"member": "F in place of O, with a charge of +1", "note": "The potential steps by 0.14 V at the wall, and the periodic cell distorts that, which can move this charged defect's energies by about 0.07 eV.", "r²SCAN+rVV10": 0.049, "r²SCAN": 0.05, "PBEsol": 0.06}, {"member": "N in place of O, with a charge of −1", "note": "The potential steps by 0.14 V at the wall, and the periodic cell distorts that, which can move this charged defect's energies by about 0.07 eV.", "r²SCAN+rVV10": 0.194, "r²SCAN": 0.2, "PBEsol": 0.171}, {"member": "a proton bound to O, with a charge of +1", "note": "The potential steps by 0.14 V at the wall, and the periodic cell distorts that, which can move this charged defect's energies by about 0.07 eV.", "r²SCAN+rVV10": 0.117, "r²SCAN": 0.116, "PBEsol": 0.091}, {"member": "a vacancy of O, with a charge of +2", "note": "The potential steps by 0.14 V at the wall, and the periodic cell distorts that, which can move this charged defect's energies by about 0.14 eV.", "r²SCAN+rVV10": 0.33, "r²SCAN": 0.331, "PBEsol": 0.312}], "agreement": {"margin": 0.02, "all methods": {"on_each_member's_sign": {"agree": 4, "disagree": 0}, "on_each_pair's_order": {"agree": 6, "disagree": 0}}, "r²SCAN against r²SCAN+rVV10": {"on_each_member's_sign": {"agree": 4, "disagree": 0}, "on_each_pair's_order": {"agree": 6, "disagree": 0}, "mean_difference": 0.00175, "mean_absolute_difference_as_percent_of_the_mean_size": 1.3, "mean_absolute_difference_in_changes_between_members_as_percent_of_their_mean_size": 2.3}, "PBEsol against r²SCAN+rVV10": {"on_each_member's_sign": {"agree": 4, "disagree": 0}, "on_each_pair's_order": {"agree": 6, "disagree": 0}, "mean_difference": -0.014, "mean_absolute_difference_as_percent_of_the_mean_size": 11.3, "mean_absolute_difference_in_changes_between_members_as_percent_of_their_mean_size": 12.6}}}]}